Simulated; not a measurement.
{"reaction": "MoO2(acac)2 + CH4 → Mo(CH3O)(acac)2(OH)", "what": "[3+2] addition in the gas: the H–CH3 bond of CH4 splits between two oxo ligands, which reduces the Mo.", "abbreviations": {"acac": "acetylacetonate, C5H7O2"}, "about": "One reaction of two uncharged molecules in the gas. The first is a precursor for atomic layer or chemical vapour deposition, a fragment of one or the product of its earlier exchanges, and the other a co-reactant, etchant, by-product or radical that it may meet. Such reactions run where doses overlap, and are only analogues of those on a surface. The reaction was listed by rule, so the same pair may react faster in another way, and its molecules may never have been made. Each is taken as a monomer, though some, such as BH3 and many of Al's, dimerise. Formulas show which atoms are joined, and no multiple bonds.", "method": {"program": "PySCF 2.15.1, in Gaussian basis sets with density fitting. Elements beyond Kr have scalar-relativistic core potentials, and lighter ones no relativity.", "search": "The learned potential OrbMol-v2 searched each molecule's shapes, conformers and spins. It sought the path from random guesses with the bonds half made, and by drawing the free molecules together, and followed each saddle down on both sides. Isomers of one complex are taken to interconvert freely.", "structures": "The lowest few forms of each molecule and the lowest path's saddles were relaxed in ωB97X-D3(BJ), in def2-TZVP with def2-SVP on C and H. So were that path's intermediates, and the reactants' complex and the deepest one where the potential binds them by over 34 kJ/mol, in one whole spin. That functional also gave the harmonic vibrations (by finite differences), the dipoles, the Mayer bond orders and the Hirshfeld charges, whose free atoms are spherical, spin-restricted Hartree–Fock ones. A structure that is marked as repeated is ωB97X-V's instead, as are its vibrations.", "energies": "Single points on those structures in def2-TZVPD, with no counterpoise correction. ωB97M-V is the main method, and each molecule has the spin that is lowest in it. Open shells are unrestricted, and so is a singlet saddle, pair's complex or molecule with a partly filled d shell, where ωB97X-D3(BJ) finds that lower. Those states were tested for stability only in that functional, from which the others start. The d⁰ molecules of Cr, Ru and Os were tested too, unless a doubt says otherwise, but are taken as open shells only where all four functionals prefer that by 8 kJ/mol or more, since exact exchange favours it. Other singlet molecules are restricted and untested. r²SCAN has no exact exchange, and usually puts barriers too low. Spin–orbit coupling is left out, but for the levels of free O, OH and halogen atoms, which are from separate first-order PBE0 runs in our DFT code.", "thermal_terms": "Ideal gases at 1 bar, of rigid rotors with unscaled harmonic vibrations, each in one conformer. The entropy of modes under about 100 cm⁻¹ is damped by Grimme's formula. All the methods share these terms.", "rates": "Transition-state theory from the free reactants over each saddle, with Eckart's tunnelling. That is in series with their meeting, as hard spheres 5 Å across, and with the products' parting, by detailed balance with such a meeting (or for a single product, with its falling apart at kT/h). They're forward rates, in the limit of high pressure, with any complex in a steady state. An error of 10 kJ/mol changes one eightfold at 300 °C. The shared entropies' error can be tenfold too, and isn't in the spread."}, "known_errors": ["Against measurements on small molecules, ωB97M-V missed three of our five marks. Its reaction enthalpies are off by 7 kJ/mol on average (8%) in 27 cases with no transition metal, which passed, and by 20 (24%) in 14 with one, which missed. Its 16 rates of abstraction are off threefold on average, which passed. Its 12 other rates are off twentyfold, and their changes between like cases by 106%, which missed. The worst are its only two of transition metals: Ti(NMe2)4 with NH3 is ten million times too slow, for no known reason, and Fe(CO)4 with H2, which changes spin, 20,000 times too fast. Its 20 activation energies are off by 7 kJ/mol (42%), which missed. In that order CCSD(T), which lacks that Ti case, is off by 6%, 16%, elevenfold, eightfold and 21%. Four more cases have no calculated rate. Nearly all the rates are of silanes and germanes, and none is of Mo, W, Ru, Rh or Ir, nor of an exchange between centres, a silylation, an addition to an oxo or a transfer of O.", "In 47 random cases with a rate, most of them small, a separate search from other random starts gave one over ten times higher in 1 (2%), by 300,000 times, and over ten times lower in 2.", "DFT refines only the potential's lowest saddle for a stage, unless that fails. "], "molecules": {"MoO2(acac)2": {"spin": "singlet", "charges_e": ["Mo +0.93"], "dipole_D": 7.13, "symmetry_number": 2}, "CH4": {"spin": "singlet", "reacting_bonds": ["H–C 1.10 Å, order 1.00"], "dipole_D": 0.0, "symmetry_number": 12}, "Mo(CH3O)(acac)2(OH)": {"repeated": "So it was repeated in ωB97X-V, which gave any structure and vibrations here. ", "spin": "triplet", "other_spins_over_it_kJ_mol": {"singlet, as one determinant that mixes spins (⟨S²⟩ is 0.98 in ωB97M-V), so the pure spin's gap can be twice this": {"ωB97M-V": 36.0, "PW6B95-D3(BJ)": 29.6, "PBE0-D3(BJ)": 33.0, "r²SCAN-D4": 42.0}}, "reacting_bonds": ["H–O 0.97 Å, order 0.94", "C–O 1.41 Å, order 0.91"], "charges_e": ["Mo +0.76", "C -0.04"], "dipole_D": 4.22, "symmetry_number": 1}}, "the_parted_bond_in_the_product": "H–C 4.27 Å, order 0.00", "reaction_enthalpy_at_298_K_kJ_mol": {"ωB97M-V": 38.9, "PW6B95-D3(BJ)": 63.8, "PBE0-D3(BJ)": 54.2, "r²SCAN-D4": 97.4, "range": "58.5 kJ/mol, 92% of their mean size", "signs": "agree"}, "of_which_zero_point_kJ_mol": 8.8, "reaction_entropy_at_298_K_J_mol_K": -116.1, "ωB97M-V_reaction_free_energy_at_1_bar_kJ_mol": {"100 °C": 82.8, "200 °C": 95.2, "300 °C": 107.5, "400 °C": 119.6}, "paths": [{"whole_spin": "singlet", "tries": 160, "path": "The lowest found. A lower one may exist.", "stages": [{"repeated": "So it was repeated in ωB97X-V, which gave any structure and vibrations here. ", "saddle_between": "the reactants' complex and the product, by descents in DFT", "imaginary_mode_cm-1": "776i", "enthalpy_over_the_free_reactants_at_298_K_kJ_mol": {"ωB97M-V": 306.7, "PW6B95-D3(BJ)": 288.6, "PBE0-D3(BJ)": 279.3, "r²SCAN-D4": 274.1, "range": "32.6 kJ/mol, 11% of their mean size", "signs": "agree"}, "of_which_zero_point_kJ_mol": -1.4, "entropy_at_298_K_J_mol_K": -143.0, "parting": ["H–C 1.67 Å, order 0.29"], "forming": ["H–O 1.05 Å, order 0.73", "C–O 1.97 Å, order 0.46"], "other_bonds_between_the_two": ["Mo–C 3.23 Å, order 0.29"], "charge_on_the_first_reactants_atoms_e": -0.07, "structure_Å": "Mo 0.00 0.00 0.00; C 2.31 -1.70 -3.46; H 1.57 -1.63 -4.27; H 2.91 -2.61 -3.59; H 2.95 -0.81 -3.52; C 1.58 -1.68 -2.14; O 0.93 -0.64 -1.87; C 1.62 -2.82 -1.28; H 2.20 -3.69 -1.59; C 0.88 -2.90 -0.11; C 0.86 -4.15 0.72; H 1.23 -3.91 1.73; H -0.18 -4.49 0.83; H 1.47 -4.95 0.29; O 0.14 -1.94 0.36; C 1.60 3.63 -1.68; H 1.06 3.44 -2.62; H 0.99 4.33 -1.09; H 2.58 4.08 -1.89; C 1.72 2.33 -0.93; O 0.57 1.79 -0.64; C 2.95 1.81 -0.58; H 3.85 2.35 -0.87; C 3.09 0.64 0.23; C 4.46 0.20 0.68; H 4.58 -0.87 0.46; H 4.53 0.32 1.78; H 5.27 0.77 0.21; O 2.12 -0.05 0.61; O -1.61 0.11 -0.64; O -0.70 0.43 1.62; C -3.15 0.49 0.53; H -3.65 -0.40 0.13; H -3.39 0.59 1.61; H -3.41 1.40 -0.02; H -1.72 0.54 1.39"}]}, {"whole_spin": "triplet", "tries": 276, "path": "None was found, which doesn't show that the reaction is slow."}], "rates": {"whole_spin": "singlet", "caution": "Some of these results are doubtful; see the notes after them.", "°C": [100, 200, 300, 400], "log10_rate_constant_cm3_per_molecule_and_s": {"ωB97M-V": [-56.7, -47.5, -41.5, -37.2], "PW6B95-D3(BJ)": [-54.1, -45.5, -39.8, -35.8], "PBE0-D3(BJ)": [-52.8, -44.5, -39.0, -35.1], "r²SCAN-D4": [-52.1, -43.9, -38.5, -34.7], "range": [4.6, 3.6, 3.0, 2.5]}, "ωB97M-V_log10_chance_per_collision": [-47.4, -38.3, -32.3, -28.1], "ωB97M-V_limited_at_300_°C_by": "a saddle", "ωB97M-V_tunnelling_factor_at_the_highest_saddle": [1.5, 1.3, 1.2, 1.1], "notes_on_the_results": {"caution": ["The triplet path has no rate, and may lie lower, so the real rate may be far higher than the one given."]}}, "doubts": ["A single product has to lose its energy in collisions, so at a reactor's low pressure the rate can be far lower, or the product may fall apart in another way.", "Some of these results are doubtful; see the notes after them."], "notes_on_the_results": {"doubts": ["The rate is the singlet path's, which the products in their lowest spins can reach only by a change of spin. That crossing wasn't calculated, and can make it far slower, unless they can first form in that spin at little cost.", "The triplet path has no rate, and may lie lower, so the real rate may be far higher than the one given."]}, "run_times": ["search over shapes, conformers and spins, with the learned potential OrbMol-v2, 2 runs (31 to 36 atoms): 189 to 328 s each on 16 vCPUs (AMD EPYC).", "ωB97X-D3(BJ) relaxations and vibrations, and single points in four functionals, in PySCF, 2 runs (31 to 36 atoms): 3,719 to 28,239 s each on 32 vCPUs (AMD EPYC, Intel Xeon).", "search over shapes, conformers and spins, with the learned potential OrbMol-v2 (5 atoms): 9 s on 4 vCPUs (Intel Xeon).", "ωB97X-D3(BJ) relaxations and vibrations, and single points in four functionals, in PySCF (5 atoms): 15 s on 4 vCPUs (AMD EPYC).", "search for a reaction's path, with the learned potential OrbMol-v2, 4 runs (36 atoms): 2,063 to 4,745 s each on 16 vCPUs (AMD EPYC).", "ωB97X-D3(BJ) saddle search and vibrations, and single points in four functionals, in PySCF (36 atoms): 37,979 s on 32 vCPUs (AMD EPYC).", "a repeat in ωB97X-V in PySCF, with no result as it passed its time limit: 60,004 s on 32 vCPUs (AMD EPYC).", "ωB97X-V saddle search and vibrations, and single points in four functionals, in PySCF (36 atoms): 57,704 s on 60 vCPUs (Intel Xeon).", "ωB97X-V relaxations and vibrations, and single points in four functionals, in PySCF (36 atoms): 21,868 s on 32 vCPUs (Intel Xeon)."]}